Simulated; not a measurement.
{"property": "local vibrational modes of a defect", "host": "α-Al₂O₃", "formula": "Al2O3", "defect": "C on a site of Al paired with Ca on a site of Al", "symbol": "C_Al–Ca_Al", "charge": "0", "space_group_of_the_host": "R-3c", "series": ["Local modes of C on a site of Al paired with another defect, in α-Al₂O₃", "Local modes of C_Al–Ca_Al in α-Al₂O₃, by charge", "Local modes of C_Al–Ca_Al(0) across hosts"], "method": "Every value is calculated by DFT, and not measured, in the plane-wave PAW program VASP 6.6.1, and is in the meta-GGA r²SCAN unless it's under another method's name. The cell has 80 sites, on the lattice of r²SCAN in our DFT code, with one mean-value k-point, a cutoff of 500 eV and the PAW files Al, C_GW_new, Ca_sv_GW and O_GW_new. Each run began with a rough one in PBEsol. The form and spin that it starts from were the lowest at this charge in HSE06, in a search of many sites, shapes and spins in our DFT code, on an earlier build, in which this charge is stable for some Fermi levels. That leaves out states whose carrier spreads into the host's bands. Such a search misses a lower form in about 4% of cases. r²SCAN relaxed that start, and moved the light atom (C#1) by ±0.02 Å along three axes. The other force constants began as the perfect supercell's in r²SCAN, with guessed springs for new bonds. Those that a local mode needs were then calculated, by further moves along it, until at least 95% of it lay along calculated moves. That analysis is by our own code. To compare methods, the screened hybrid HSE06 and the GGAs PBEsol and RPBE were each set to relax the defect in that cell, and to move it there along the highest of those modes, up to three (only the highest of a degenerate set), allowing for a small change in their shape. All keep that one lattice. Each method's own would change its values. There is no dispersion term, spin–orbit coupling, temperature or zero-point expansion of the lattice.", "lab_check": "For modes of heavier atoms, r²SCAN passed a check against 45 measured lines in semiconductors, with none in an oxide. It found no mode for one. Its harmonic values of the rest were 2.0% off on average and 9% at worst, and its changes between defects in one host were 8% off, with the right sign in 269 of the 270 that were over 3%. HSE06 was about 2% off, and PBEsol and RPBE 3 to 4% too low. Over both H and heavier atoms, 45 isotope shifts were 4.6% off. Most of the measured lines were read in abstracts, reviews and tables, and no mode in a gap of the host's bands was among them.", "known_error": "In 95 defects in oxides, nitrides and other crystals with wide gaps, a cell of about twice this size changed local modes by 0.5% on average and 2.6% at most, but for one that relaxed otherwise. A 2×2×2 k-mesh changed those of about 120 defects by 0.2% on average and 3% at most. Harder PAW files at 950 eV changed 115 defects' modes by 0.5% on average and 7% at most. Moving every atom changed three defects' by at most 0.2%. A mode near a band's edge can count as local in one cell and not in another, and one can be missed if it's weakly localised, above all in a gap, or if it lies mostly on a displaced neighbour. Under 1,000 cm⁻¹ HSE06's values, which come from its forces, are now and then rough. ", "definitions": "A local mode here lies outside the perfect crystal's phonon bands (over 1% above their top, or in a gap and 2.5% clear of them), and has at least 30% of its kinetic energy on the light atoms and their neighbours. The defect's other atoms may have modes of their own, which are given apart, and only where they were calculated and lie over 2% above the bands. The point group is that of the atoms within about 3 Å of the defect, to 0.05 Å. Modes that it makes degenerate are given as one, at their mean, since the cell's shape and its k-points can split them, and can lower the point group too. Wavenumbers are harmonic unless they're called anharmonic, and are for each element's commonest isotope. Whether a mode shows in infrared absorption or Raman scattering isn't calculated. A light atom's force constants and own wavenumbers are with every other atom held, along its three principal axes, and aren't lines of a spectrum. Its quartiles are those of the wavenumbers among which its kinetic energy along that axis is shared once all atoms move. Inside the host's bands these are rough, since they rest mostly on the perfect crystal's force constants, and are no sharp lines. A small v is a vacancy.", "structure_in_r²SCAN": {"shape": "One Ca lies 0.33 Å from a 6-fold site of Al, with 6 O at 2.05 to 2.30 Å and 1 C at 2.98 Å. One C lies 0.80 Å from a 6-fold site of Al, with 3 O at 1.25 to 1.33 Å. Those two atoms are 2.98 Å apart.", "point_group": "C1", "atoms_Å": {"C#1": "0.000 0.000 0.000", "O#2": "0.716 -1.015 -0.101", "O#3": "-1.286 -0.088 0.083", "O#4": "0.634 1.163 0.101", "Ca#5": "0.080 -2.916 0.592"}, "largest_force_left_eV/Å": 0.009}, "electrons_in_r²SCAN": {"net_spin_μB": 0, "least_gap_within_one_spin_at_the_k_point_eV": 4.49, "energies_of_other_net_spins_above_it_unrelaxed_eV": {"2 μB": 4.86}}, "top_of_the_host's_phonon_bands_in_r²SCAN": "877 cm⁻¹, from the force constants of a perfect cell of 190 sites. Those lack the long-range field of the longest longitudinal optical waves, which may lie higher, or in a gap. Without that field a gap among the optical bands can also close, and a mode in it then isn't listed.", "local_modes": [{"r²SCAN_wavenumber_cm⁻¹": 1588, "degeneracy": 1, "lies": "81% above the host's phonon bands", "motion": "It mainly stretches O#2–C#1.", "shares_of_its_kinetic_energy": {"C#1": 0.71, "O#2": 0.25, "O#3": 0.02}, "moves_for_a_longest_of_1": {"C#1": "-0.69 0.72 0.11", "O#2": "0.29 -0.42 -0.06", "O#3": "0.14 -0.04 -0.02", "O#4": "0.04 -0.05 -0.01"}, "changes_of_bonds_with_those_moves": {"C#1–O#2": 1.5, "C#1–O#3": -0.78, "C#1–O#4": -0.34}, "direction_of_C#1's_move": "84° from the c axis", "isotopes_in_r²SCAN": [{"change": "¹³C in place of ¹²C at C#1", "wavenumber_cm⁻¹": 1545, "shift_cm⁻¹": -43.8}, {"change": "¹⁸O in place of ¹⁶O at O#2", "wavenumber_cm⁻¹": 1567, "shift_cm⁻¹": -21.5}], "by_method_cm⁻¹": {"r²SCAN": 1588, "HSE06": 1623, "PBEsol": 1569, "RPBE": 1562}, "methods'_range_as_%_of_their_mean": 3.8}, {"r²SCAN_wavenumber_cm⁻¹": 1355, "degeneracy": 1, "lies": "55% above the host's phonon bands", "shares_of_its_kinetic_energy": {"C#1": 0.71, "O#3": 0.16, "O#4": 0.07, "O#2": 0.03}, "moves_for_a_longest_of_1": {"C#1": "0.75 0.66 0.02", "O#2": "0.03 -0.18 -0.01", "O#3": "-0.41 -0.06 0.02", "O#4": "-0.16 -0.21 -0.01"}, "changes_of_bonds_with_those_moves": {"C#1–O#2": 0.27, "C#1–O#3": 1.2, "C#1–O#4": -1.2}, "direction_of_C#1's_move": "89° from the c axis", "isotopes_in_r²SCAN": [{"change": "¹³C in place of ¹²C at C#1", "wavenumber_cm⁻¹": 1318, "shift_cm⁻¹": -37.4}, {"change": "¹⁸O in place of ¹⁶O at O#3", "wavenumber_cm⁻¹": 1343, "shift_cm⁻¹": -11.5}], "by_method_cm⁻¹": {"r²SCAN": 1355, "HSE06": 1405, "PBEsol": 1344, "RPBE": 1330}, "methods'_range_as_%_of_their_mean": 5.5}, {"r²SCAN_wavenumber_cm⁻¹": 1074, "degeneracy": 1, "lies": "22% above the host's phonon bands", "motion": "It's mostly a motion of other atoms, with under a tenth of its kinetic energy on C#1.", "shares_of_its_kinetic_energy": {"O#4": 0.37, "O#2": 0.28, "O#3": 0.27, "C#1": 0.06}, "moves_for_a_longest_of_1": {"C#1": "0.03 -0.45 -0.08", "O#2": "0.44 -0.74 -0.03", "O#3": "-0.83 0.14 0.10", "O#4": "0.34 0.93 0.09", "Ca#5": "0.02 0.06 -0.02"}, "changes_of_bonds_with_those_moves": {"C#1–O#2": 0.47, "C#1–O#3": 0.83, "C#1–O#4": 1.38}, "isotopes_in_r²SCAN": [{"change": "¹³C in place of ¹²C at C#1", "wavenumber_cm⁻¹": 1071, "shift_cm⁻¹": -2.8}], "by_method_cm⁻¹": {"r²SCAN": 1074, "HSE06": 1105, "PBEsol": 1057, "RPBE": 1053}, "methods'_range_as_%_of_their_mean": 4.8}], "light_atoms_in_r²SCAN": [{"atom": "C#1", "neighbours_Å": {"O#2": 1.246, "O#3": 1.291, "O#4": 1.328}, "principal_axes": [{"axis": "-0.72 0.69 0.11", "force_constant_eV/Å²": 82.9, "own_wavenumber_cm⁻¹": 1371, "quartiles_cm⁻¹": [810, 1590, 1590]}, {"axis": "0.70 0.72 0.03", "force_constant_eV/Å²": 61.5, "own_wavenumber_cm⁻¹": 1181, "quartiles_cm⁻¹": [790, 1350, 1350]}, {"axis": "0.06 -0.10 0.99", "force_constant_eV/Å²": 21.9, "own_wavenumber_cm⁻¹": 704, "quartiles_cm⁻¹": [560, 790, 820]}]}], "bonds_by_method_Å": {"mean from C#1 to O#2 and O#3": {"r²SCAN": 1.268, "HSE06": 1.264, "PBEsol": 1.274, "RPBE": 1.277}}, "host_crystal": {"primitive_cell_Å": ["-4.7596 0.0000 0.0000", "2.3798 -4.1219 0.0000", "-2.3798 1.3740 4.3321"], "supercell_matrices": {"80 sites": [[-2, -2, 0], [-2, 0, 0], [0, 0, -2]]}}, "run_times": ["r²SCAN relaxation, force constants and local modes, in VASP, in the small cell (80 atoms): 1,337 s on 16 vCPUs (AMD EPYC).", "HSE06 relaxation and displacements, in VASP, in the small cell (80 atoms): 1,514 s on 16 vCPUs (AMD EPYC).", "PBEsol relaxation and displacements, in VASP, in the small cell (80 atoms): 385 s on 16 vCPUs (AMD EPYC).", "RPBE relaxation and displacements, in VASP, in the small cell (80 atoms): 349 s on 16 vCPUs (AMD EPYC).", "r²SCAN single point at another spin, in VASP, in the small cell (80 atoms): 220 s on 16 vCPUs (AMD EPYC)."]}